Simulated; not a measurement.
{"material": "Cmcm Ca₃VN₃(100) on Fm-3m Cs₂TeCl₆(100)", "family": "junctions of semiconductors and insulators", "design": {"substrate": "Cs2TeCl6", "film": "Ca3VN3", "fit": 1}, "method": "Our DFT code. r²SCAN+rVV10 with PAW at 480 eV and a dipole correction, on two stoichiometric slabs that meet at one interface, in vacuum. A metal's slab is about 12 Å thick, and another's about 18 to 22 Å, or less in the densest crystals. The learned potential PET-MAD, with D3, thins the strained film, relaxes each slab's far face, and searches the placings of a few stored endings. It moves a magnetic metal, and some other magnets, only as a whole, and those thin as a usual metal does. For up to three pairs of endings, DFT then relaxes up to 6 Å on each side of the interface, with the rest of the film rigid, and the same atoms of each slab alone. The values are those of the pair with the highest work of separation less the cost of its two cuts, which is the potential's less what the bare slabs gain in DFT. Band edges are the unstrained bulk crystals' in HSE06, plus spin–orbit shifts from r²SCAN in VASP where an element is as heavy as Cu (in a magnet, only with Se, Br, Te or I). They are lined up by the atoms' potentials in each slab's middle, and followed to the interface along any field there. Where a metal's carriers enter r²SCAN's own bands, they are read just behind the relaxed atoms. The crystals were relaxed once beforehand in VASP's r²SCAN+rVV10, and PET-MAD ranked their faces.", "check_against_measurements": {"summary": "The valence offsets were compared with published measurements on 103 pairs, whatever face was measured, and the conduction offsets on 40, many of them derived from measured gaps. They were 0.91 and 0.93 eV off (root mean square). Half of the valence offsets were within 0.38 eV, but 19 missed by over 1 eV, and the worst by 3.9 eV. Sorted afterwards, those with a face that is said to be made neutral by a partly filled plane, or with a warning of a field, did no better than predicting no change, and those with a gap of over 6 eV were about 1.2 eV off. The work and the dipole are unchecked. About a fifth of the library was added after this comparison: most of its magnets, ordered alloys and semimetals, every crystal of over 24 atoms, and those with Pr, Nd or a noble gas.", "properties": {"valence offset": {"bar": "missed, with a mean error in a change of 0.92 eV, against a bar of 0.35 and 1.76 for predicting no change", "least_change_taken_as_resolved": "0.95 eV"}, "conduction offset": {"bar": "missed, with a mean error in a change of 0.70 eV, against a bar of 0.35 and 1.42 for predicting no change", "least_change_taken_as_resolved": "0.95 eV"}}}, "known_limit": "Our DFT code often warns that a k-mesh, which is shifted off Γ, lacks the crystal's symmetry. For 107 bulk crystals with that warning, the HSE06 gaps were within 0.1 eV of VASP's. Its effect on the slabs is untested.", "no_result": "In the learned potential PET-MAD the two crystals' atoms mix at once, so the search found no abrupt interface.", "run_times": ["HSE06 band edges of a bulk crystal in our DFT code, 2 runs (9 to 14 atoms): 10 s each on 16 vCPUs (AMD EPYC).", "r²SCAN+rVV10 potentials and edges of a bulk crystal in our DFT code, 2 runs (9 to 14 atoms): 5 to 7 s each on 16 vCPUs (AMD EPYC)."]}